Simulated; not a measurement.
{"material": "amorphous Si₆₃Al₃₇ oxynitride with 10% N", "family": "silicate, aluminate and oxynitride glasses", "design": {"Al": 37, "Mg": 0, "Sr": 0, "La": 0, "Y": 0, "Sc": 0, "Ta": 0, "Ti": 0, "nitrogen": 10}, "nominal_atomic_percent": {"Si": 23.09, "Al": 13.56, "O": 57.02, "N": 6.33}, "method": "One small cell of this glass, which a learned potential quenched from the melt. r²SCAN in the DFT code relaxed the atoms without spin, in a cell whose volume the potential had set, and HSE06 was run on the result. A gap lies between a cell's highest filled and lowest empty levels at Γ, so tail and defect states count. The formation energy is from the elements' crystals and O₂ and N₂ molecules, with no correction. The quench is many orders of magnitude faster than any real melt's, and the glass has no hydrogen or pores, so a deposited film may be denser or lighter. This composition may crystallise, unmix or lose nitrogen when it is really melted.", "check_against_measurements": "None of these values has been checked against measurements.", "atoms_in_the_cell": {"Al": 11, "N": 5, "O": 47, "Si": 19}, "shows_crystalline_order": false, "formation_energy_ev_per_atom": -2.742, "r2scan_gap_ev": 4.204, "hse06_gap_ev": 5.322, "relaxation": {"converged": true, "steps": 11, "energy_change_ev": -0.11, "largest_force_left_ev_per_angstrom": 0.032}, "structure_from_the_learned_potential": {"cubic_cell_side_angstrom": 10.282, "positions_angstrom": {"Al": [[4.973, 8.571, 2.592], [8.924, 6.794, 9.188], [10.203, 1.62, 6.406], [2.596, 6.952, 2.661], [4.521, 1.294, 1.828], [3.603, 6.992, 7.342], [5.285, 9.94, 7.614], [0.355, 2.508, 9.257], [7.236, 8.793, 5.297], [8.8, 10.034, 8.58], [1.957, 4.713, 4.406]], "N": [[7.086, 6.756, 9.273], [0.285, 3.627, 0.431], [6.008, 8.277, 1.109], [9.07, 1.997, 2.191], [6.879, 9.576, 8.807]], "O": [[2.865, 4.351, 0.237], [2.803, 0.93, 2.133], [3.551, 4.266, 4.964], [10.0, 3.183, 7.648], [1.925, 1.909, 8.943], [1.608, 1.257, 6.46], [6.014, 8.15, 4.15], [9.67, 8.333, 8.417], [4.226, 6.935, 5.733], [9.138, 0.495, 7.121], [7.654, 3.545, 3.968], [8.692, 9.167, 4.487], [1.838, 3.921, 2.784], [4.371, 6.832, 3.031], [5.96, 10.088, 5.894], [9.57, 2.03, 4.879], [0.725, 4.566, 5.671], [5.959, 3.656, 6.11], [0.468, 10.123, 1.449], [5.337, 4.006, 9.759], [1.372, 6.068, 1.499], [1.977, 7.606, 7.629], [1.072, 9.507, 3.828], [4.632, 1.871, 4.857], [2.864, 8.652, 2.17], [7.168, 1.07, 4.042], [9.989, 6.005, 7.773], [5.358, 2.86, 1.861], [9.32, 4.91, 2.319], [0.135, 7.825, 5.765], [5.023, 0.026, 3.176], [3.691, 2.785, 7.152], [7.736, 3.521, 0.545], [4.47, 6.423, 0.044], [9.909, 7.408, 3.078], [6.367, 5.451, 1.408], [9.551, 1.074, 9.761], [9.444, 6.823, 0.506], [7.323, 7.823, 6.739], [8.068, 9.997, 0.915], [3.773, 0.338, 7.807], [1.895, 6.401, 4.077], [8.354, 4.74, 6.219], [4.956, 8.15, 7.914], [3.67, 5.442, 8.118], [5.421, 0.517, 0.536], [6.372, 5.688, 4.605]], "Si": [[9.144, 3.554, 1.385], [6.167, 3.886, 0.896], [7.107, 4.394, 5.226], [9.38, 0.668, 1.125], [6.547, 9.685, 0.311], [0.431, 7.555, 7.302], [6.046, 6.721, 0.42], [1.813, 9.966, 2.404], [6.587, 7.904, 8.163], [5.177, 6.739, 4.496], [4.044, 5.006, 9.603], [4.404, 3.218, 5.788], [8.416, 2.104, 3.797], [2.724, 1.54, 7.598], [1.631, 4.33, 1.255], [10.131, 8.497, 4.291], [9.865, 4.599, 6.755], [10.001, 6.335, 1.905], [5.683, 0.735, 4.518]]}}, "structure_relaxed_by_dft": {"cubic_cell_side_angstrom": 10.282, "positions_angstrom": {"Al": [[5.33, 8.552, 2.681], [8.933, 6.78, 9.179], [10.192, 1.579, 6.367], [2.59, 7.008, 2.645], [4.495, 1.248, 1.817], [3.596, 6.997, 7.368], [5.282, 9.936, 7.629], [0.358, 2.52, 9.242], [7.339, 8.858, 5.371], [8.815, 10.041, 8.556], [1.957, 4.69, 4.379]], "N": [[7.089, 6.707, 9.257], [0.255, 3.644, 0.403], [6.127, 8.239, 1.1], [9.021, 2.061, 2.181], [6.907, 9.563, 8.814]], "O": [[2.858, 4.352, 0.241], [2.799, 0.89, 2.155], [3.556, 4.246, 4.942], [10.002, 3.155, 7.624], [1.924, 1.898, 8.964], [1.588, 1.222, 6.48], [6.178, 8.113, 4.222], [9.672, 8.326, 8.412], [4.25, 6.988, 5.769], [9.104, 0.457, 7.066], [7.617, 3.552, 3.977], [8.745, 9.217, 4.479], [1.808, 3.868, 2.774], [4.391, 7.032, 3.082], [6.001, 10.094, 5.917], [9.585, 2.068, 4.853], [0.72, 4.568, 5.661], [5.939, 3.626, 6.126], [0.394, 10.207, 1.477], [5.308, 3.999, 9.76], [1.352, 6.033, 1.508], [1.964, 7.596, 7.639], [1.075, 9.552, 3.853], [4.616, 1.845, 4.868], [2.559, 8.597, 1.97], [7.194, 1.077, 4.082], [9.976, 5.991, 7.769], [5.366, 2.801, 1.835], [9.299, 4.943, 2.303], [0.13, 7.819, 5.76], [5.088, 10.268, 3.191], [3.651, 2.785, 7.146], [7.723, 3.554, 0.502], [4.49, 6.43, 0.024], [9.942, 7.433, 3.069], [6.337, 5.416, 1.426], [9.516, 1.09, 9.743], [9.423, 6.857, 0.506], [7.368, 7.83, 6.766], [8.02, 10.067, 0.958], [3.773, 0.335, 7.81], [1.973, 6.377, 4.066], [8.331, 4.728, 6.22], [4.977, 8.147, 7.947], [3.662, 5.438, 8.118], [5.371, 0.453, 0.513], [6.32, 5.652, 4.608]], "Si": [[9.117, 3.599, 1.363], [6.147, 3.856, 0.881], [7.071, 4.381, 5.248], [9.33, 0.732, 1.122], [6.556, 9.684, 0.3], [0.425, 7.537, 7.297], [6.066, 6.682, 0.423], [1.756, 9.953, 2.374], [6.606, 7.884, 8.176], [5.192, 6.776, 4.541], [4.032, 5.009, 9.605], [4.388, 3.205, 5.788], [8.411, 2.138, 3.797], [2.705, 1.534, 7.602], [1.605, 4.324, 1.256], [10.17, 8.511, 4.285], [9.859, 4.567, 6.738], [10.007, 6.357, 1.891], [5.7, 0.744, 4.545]]}}, "run_times": ["a learned potential's quench at 7 K/ps in LAMMPS, 4 melts to a run, 4 runs (401 atoms): 5,057 to 5,451 s each on 4 vCPUs (AMD EPYC).", "a learned potential's quench of 6 small cells in LAMMPS (79 atoms): 292 s on 4 vCPUs (AMD EPYC).", "r²SCAN relaxation, 6 runs (79 to 82 atoms): 26 to 85 s each on 16 vCPUs (AMD EPYC).", "r²SCAN single point, 6 runs (79 to 82 atoms): 5 to 9 s each on 16 vCPUs (AMD EPYC, Intel Xeon).", "HSE06 single point, 6 runs (79 to 82 atoms): 13 to 28 s each on 16 vCPUs (AMD EPYC)."]}